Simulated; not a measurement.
{"material": "I-42d ZnSiAs₂(110) on Ia-3 La₂O₃(110)", "family": "junctions of semiconductors and insulators", "design": {"substrate": "La2O3 Ia-3", "film": "ZnSiAs2", "fit": 1}, "method": "One abrupt interface between two stoichiometric slabs in vacuum, at 0 K, with the film strained to the substrate. Indices are on the axes of each space group's standard setting. Each crystal was relaxed beforehand in r²SCAN+rVV10 in VASP. The learned potential PET-MAD ranked its faces and endings, and with D3 chose the arrangement, and but for magnetic metals and some other magnets set the film's thinning and inner displacements and each slab's far face, which DFT holds as they are. r²SCAN+rVV10 in our DFT code (PAW, 480 eV, dipole correction) relaxed up to 6 Å on each side of the interface, and the same atoms of each slab alone, for up to three pairs of endings. The values are those of the pair with the highest work of separation less the cost of its two cuts, which is the potential's less what the bare slabs gain in DFT. Band edges are those of the unstrained bulk crystals in HSE06, plus any spin–orbit shift from r²SCAN in VASP, lined up by the atoms' potentials in each slab's middle, and followed to the interface along any field there.", "check_against_measurements": {"summary": "The valence offsets were compared with published measurements on 103 pairs, whatever face was measured, and the conduction offsets on 40, many of them derived from measured gaps. They were 0.91 and 0.93 eV off (root mean square). Half of the valence offsets were within 0.38 eV, but 19 missed by over 1 eV, and the worst by 3.9 eV. Sorted afterwards, those with a face that is said to be made neutral by a partly filled plane, or with a warning of a field, did no better than predicting no change, and those with a gap of over 6 eV were about 1.2 eV off. The work and the dipole are unchecked. About a fifth of the library was added after this comparison: most of its magnets, ordered alloys and semimetals, every crystal of over 24 atoms, and those with Pr, Nd or a noble gas.", "properties": {"valence offset": {"bar": "missed, with a mean error in a change of 0.92 eV, against a bar of 0.35 and 1.76 for predicting no change", "least_change_taken_as_resolved": "0.95 eV"}, "conduction offset": {"bar": "missed, with a mean error in a change of 0.70 eV, against a bar of 0.35 and 1.42 for predicting no change", "least_change_taken_as_resolved": "0.95 eV"}}}, "known_limit": "Our DFT code often warns that a k-mesh, which is shifted off Γ, lacks the crystal's symmetry. For 107 bulk crystals with that warning, the HSE06 gaps were within 0.1 eV of VASP's. Its effect on the slabs is untested.", "warnings": ["Only those faces of La₂O₃ that have small cells were tried, so it may have one of lower energy.", "Nothing tests how far the two crystals would react in time, or whether this interface could be grown. Other faces, endings or oxygen contents can give very different values."], "substrate": {"formula": "La2O3", "space_group": "Ia-3", "lattice_lengths_A": [11.335, 11.335, 11.335], "face": "(110)", "cells_in_the_ending": 1, "outer_planes_before_relaxing": "La₃O₄, LaO₂ at 0.4 Å, LaO₃ at 2.0 Å, La₃O₃ at 2.4 Å", "on_the_relaxed_bare_face": "each element's outermost atom lies at a depth of 0.0 Å for La and 0.0 Å for O", "hse06_gap_eV": 4.91, "r2scan_rvv10_gap_without_spin_orbit_coupling_eV": 3.78, "spin_orbit_coupling_included": true, "bare_ionisation_energy_eV": 5.04, "bare_electron_affinity_eV": 0.13}, "film": {"formula": "ZnSiAs2", "space_group": "I-42d", "lattice_lengths_A": [5.592, 5.592, 10.902], "face": "(110)", "cells_in_the_ending": 1, "outer_planes_before_relaxing": "ZnSiAs₂, ZnSiAs₂ at 2.0 Å", "on_the_relaxed_bare_face": "each element's outermost atom lies at a depth of 0.0 Å for As, 0.8 Å for Zn and 0.8 Å for Si", "note": "The lattice lengths are the unstrained crystal's, and the bare levels the strained film's.", "hse06_gap_eV": 1.69, "r2scan_rvv10_gap_without_spin_orbit_coupling_eV": 1.37, "spin_orbit_coupling_included": true, "bare_ionisation_energy_eV": 5.45, "bare_electron_affinity_eV": 3.76}, "fit": "4 cells of ZnSiAs₂(110) on 2 of La₂O₃(110), with [001] along [001], in 181.7 Å² and 392 atoms; the film is strained by +4.0% and +1.4% in the plane and −1.4% along its normal", "values": {"valence_offset_eV": 2.83, "conduction_offset_eV": -0.39, "work_of_separation_J_per_m2": 1.6, "shortest_distance_across_A": 1.65, "interface_dipole_eV": 3.24, "alignment": "straddling (type I), with the lower conduction edge in ZnSiAs₂ and the higher valence edge in ZnSiAs₂"}, "standard_errors": {"work_of_separation_J_per_m2": 0.05, "valence_offset_eV": 0.28, "conduction_offset_eV": 0.28, "interface_dipole_eV": 0.35}, "definitions": {"valence_offset_eV": "The film's valence edge less the substrate's.", "conduction_offset_eV": "The film's conduction edge less the substrate's.", "work_of_separation_J_per_m2": "The energy to part the interface into two relaxed slabs, with the film still strained.", "shortest_distance_across_A": "The shortest distance between an atom of the substrate and one of the film.", "interface_dipole_eV": "How far joining raises the film's levels against the substrate's, from where a common vacuum level puts them.", "standard_errors": "Rough allowances for tied endings, a field in a slab, charge in r²SCAN's bands or a semimetal's gap on the k-mesh. They aren't statistical, and leave out the method's own error."}, "search": ["the learned potential PET-MAD, with D3's dispersion, relaxed 64 placings of 2 pairs of endings, and has a work of separation of 1.59 J/m² for this one", "La₂O₃ ends, before relaxing and in one cell of its face, in La₃O₄, LaO₂ at 0.4 Å, LaO₃ at 2.0 Å, La₃O₃ at 2.4 Å", "ZnSiAs₂ ends, before relaxing and in one cell of its face, in ZnSiAs₂, ZnSiAs₂ at 2.0 Å"], "other_endings": ["in the same DFT with La₂O₃ ending in LaO₃, La₃O₃ at 0.4 Å, La₃O₄ at 2.2 Å, LaO₂ at 2.5 Å, which ranks 0.10 J/m² behind: valence offset +2.26 eV, conduction offset −0.95 eV, dipole +2.54 eV and work of separation 1.50 J/m², with a bare ionisation energy of 5.17 eV for La₂O₃ and Si–O nearest across (its joined cell's furthest atom, of Si, moved 0.73 Å)", "another pair of endings ties with the first, in this ranking or in the potential's alone, so its values could have come first"], "bonding": "shortest distance across 1.65 Å (Si–O, the film's atom first); contacts within 1.17 times their covalent radii and 0.7 Å of both atoms' shortest: Si–O 2.2 per nm² at 1.65–1.68 Å, Zn–O 2.2 per nm² at 1.98–2.11 Å, As–La 6.1 per nm² at 2.93–3.71 Å", "structure": {"cell_A": [[6.544, 9.255, 0.0], [-13.088, 9.255, 0.0], [0.0, 0.0, 56.0]], "symbols": "O La O O La La O O La O La O O O La La O O O La O La O O La La O O La O La O O O La La O O O La O La O O La La O O La O La O O O La La O O O La O La O O La La O O La O La O O O La La O O O La O La O O La La O O La O La O O O La La O O O La O La O O La La O O La O La O O O La La O O O La O La O O La La O O La O La O O O La La O O O La O La O O La La O O La O La O O O La La O O O La O La O O La La O O La O La O O O La La O O O La O La O O La La O O La O La O O O La La O O O La As Zn Si As As Zn Si As As Zn Si As As Zn Si As As Zn Si As As Zn Si As As Zn Si As As Zn Si As As Zn Si As As Zn Si As As Zn Si As As Zn Si As As Zn Si As As Zn Si As As Zn Si As As Zn Si As As Zn Si As As Zn Si As As Zn Si As As Zn Si As As Zn Si As As Zn Si As As Zn Si As As Zn Si As As Zn Si As As Zn Si As As Zn Si As As Zn Si As As Zn Si As As Zn Si As As Zn Si As As Zn Si As As Zn Si As As Zn Si As As Zn Si As As Zn Si As As Zn Si As As Zn Si As As Zn Si As As Zn Si As As Zn Si As As Zn Si As As Zn Si As As Zn Si As As Zn Si As As Zn Si As As Zn Si As As Zn Si As", "substrate_atoms": 200, "positions_from_the_learned_potential_A": [[0.89, 4.56, 7.17], [-8.38, 9.53, 7.23], [-8.99, 11.76, 7.24], [-5.97, 15.66, 7.37], [1.66, 2.4, 7.46], [-8.14, 16.24, 7.43], [2.65, 7.5, 7.45], [-3.93, 11.38, 7.71], [-1.37, 4.48, 7.62], [-10.52, 9.3, 7.78], [1.82, 5.77, 8.95], [5.63, 8.33, 9.11], [-7.46, 10.19, 9.2], [-8.76, 14.92, 9.15], [-8.34, 12.53, 9.33], [-1.8, 7.83, 9.24], [-5.96, 12.87, 9.43], [2.26, 3.37, 9.48], [-0.55, 5.78, 9.43], [-5.06, 10.57, 9.55], [-0.79, 9.17, 11.03], [4.72, 7.08, 11.13], [2.24, 6.9, 11.09], [-0.53, 2.46, 11.25], [-1.62, 4.64, 11.33], [-8.19, 9.26, 11.33], [-5.99, 16.07, 11.38], [-8.78, 11.61, 11.54], [-11.26, 11.44, 11.54], [-5.75, 9.31, 11.62], [-1.45, 7.97, 13.08], [-5.99, 12.71, 13.15], [-8.77, 15.2, 13.17], [-0.55, 5.64, 13.24], [1.82, 6.05, 13.31], [-4.72, 10.68, 13.31], [2.23, 3.67, 13.38], [0.9, 8.36, 13.45], [-12.19, 10.16, 13.47], [-8.37, 12.86, 13.54], [4.17, 9.25, 15.02], [-5.09, 14.01, 15.09], [-2.49, 7.17, 15.1], [-9.03, 11.27, 15.23], [4.91, 6.94, 15.32], [1.64, 2.31, 15.32], [-0.78, 2.61, 15.41], [2.49, 6.72, 15.53], [1.82, 9.12, 15.54], [-7.44, 13.89, 15.62], [-4.72, 10.28, 17.09], [2.38, 3.73, 17.16], [-0.9, 5.52, 17.18], [-12.05, 10.21, 17.25], [-1.82, 7.83, 17.32], [-8.37, 12.46, 17.32], [0.55, 8.24, 17.39], [5.5, 7.94, 17.46], [-7.1, 10.42, 17.48], [1.45, 5.92, 17.55], [-7.33, 13.81, 19.02], [1.45, 2.45, 19.09], [-4.31, 11.53, 19.11], [2.72, 7.07, 19.23], [-8.18, 9.25, 19.32], [-1.64, 4.63, 19.32], [-9.26, 11.44, 19.41], [-2.23, 6.98, 19.53], [-7.99, 16.06, 19.55], [0.78, 4.7, 19.62], [-8.01, 12.6, 21.16], [0.52, 8.1, 21.15], [-12.05, 10.58, 21.17], [-7.12, 10.27, 21.3], [-4.75, 10.65, 21.28], [1.8, 6.04, 21.29], [5.5, 8.31, 21.34], [-5.62, 13.0, 21.45], [-8.93, 14.81, 21.44], [-1.84, 8.23, 21.51], [0.82, 4.6, 23.0], [-8.43, 9.37, 23.11], [-9.11, 11.68, 23.12], [-5.81, 15.96, 23.27], [1.59, 2.27, 23.37], [4.84, 6.94, 23.29], [2.44, 7.29, 23.32], [-4.03, 11.2, 23.48], [-1.53, 4.5, 23.51], [-10.76, 9.18, 23.57], [1.83, 5.66, 24.98], [5.62, 8.18, 25.63], [-7.54, 10.09, 25.54], [-9.0, 14.55, 24.54], [-8.46, 12.54, 25.32], [-1.94, 7.89, 25.26], [-6.3, 12.42, 24.58], [2.21, 3.43, 25.38], [-0.6, 5.87, 25.75], [-5.17, 10.54, 25.34], [-2.38, 13.82, 7.17], [1.44, 9.53, 7.23], [0.83, 11.76, 7.24], [-2.7, 6.4, 7.37], [-1.61, 11.65, 7.46], [-4.87, 6.99, 7.43], [-7.16, 7.5, 7.45], [-0.66, 2.12, 7.71], [-4.64, 13.73, 7.62], [-0.7, 9.3, 7.78], [-8.0, 5.77, 8.95], [-4.19, 8.33, 9.11], [2.36, 10.19, 9.2], [-5.49, 5.66, 9.15], [1.48, 12.53, 9.33], [-5.07, 17.08, 9.24], [-2.69, 3.61, 9.43], [-1.01, 12.62, 9.48], [-3.82, 15.03, 9.43], [-1.79, 1.32, 9.55], [-10.6, 9.17, 11.03], [-5.09, 7.08, 11.13], [-7.58, 6.9, 11.09], [-3.8, 11.71, 11.25], [-4.89, 13.89, 11.33], [1.63, 9.26, 11.33], [-2.72, 6.81, 11.38], [1.04, 11.61, 11.54], [-1.45, 11.44, 11.54], [4.07, 9.31, 11.62], [-11.27, 7.97, 13.08], [-2.72, 3.46, 13.15], [-5.5, 5.95, 13.17], [-3.82, 14.9, 13.24], [-7.99, 6.05, 13.31], [-1.45, 1.42, 13.31], [-1.04, 12.93, 13.38], [-8.92, 8.36, 13.45], [-2.38, 10.16, 13.47], [-5.09, 3.6, 13.54], [-5.65, 9.25, 15.02], [-1.82, 4.76, 15.09], [-5.76, 16.42, 15.1], [0.78, 11.27, 15.23], [-4.91, 6.94, 15.32], [-1.64, 11.57, 15.32], [-4.06, 11.86, 15.41], [-7.33, 6.72, 15.53], [-7.99, 9.12, 15.54], [-4.17, 4.64, 15.62], [-1.45, 1.02, 17.09], [-0.9, 12.98, 17.16], [-4.17, 14.77, 17.18], [-2.23, 10.21, 17.25], [-5.09, 17.09, 17.32], [1.45, 12.46, 17.32], [-9.27, 8.24, 17.39], [-4.31, 7.94, 17.46], [2.72, 10.42, 17.48], [-8.37, 5.92, 17.55], [-4.06, 4.56, 19.02], [-1.82, 11.7, 19.09], [-1.04, 2.27, 19.11], [-7.1, 7.07, 19.23], [1.64, 9.25, 19.32], [-4.91, 13.88, 19.32], [0.55, 11.44, 19.41], [-5.5, 16.24, 19.53], [-4.72, 6.81, 19.55], [-2.49, 13.95, 19.62], [1.8, 12.6, 21.14], [-9.26, 8.11, 21.18], [-2.22, 10.58, 21.19], [2.7, 10.28, 21.29], [-1.47, 1.39, 21.28], [-8.0, 6.03, 21.3], [-4.31, 8.3, 21.38], [-2.34, 3.74, 21.45], [-5.67, 5.55, 21.44], [-5.12, 17.49, 21.5], [-2.38, 13.84, 23.06], [1.39, 9.39, 23.12], [0.68, 11.73, 23.09], [-2.48, 6.68, 23.29], [-1.68, 11.54, 23.33], [-4.97, 6.91, 23.34], [-7.37, 7.29, 23.39], [-0.74, 1.71, 23.56], [-4.81, 13.74, 23.56], [-0.98, 9.21, 23.64], [-1.48, 14.92, 25.02], [-4.18, 8.4, 25.27], [2.26, 10.18, 25.24], [-5.79, 5.25, 24.57], [1.48, 12.51, 25.3], [-5.07, 17.11, 25.23], [-2.91, 3.17, 24.56], [-0.98, 12.57, 25.65], [-3.84, 15.25, 25.41], [4.54, 10.49, 25.38], [-0.39, 13.32, 48.83], [-1.37, 8.46, 48.09], [-4.83, 10.85, 48.03], [-3.82, 8.78, 48.56], [-3.65, 12.32, 46.64], [-1.14, 12.34, 46.66], [-4.49, 7.64, 46.59], [-0.35, 9.99, 46.51], [-3.63, 8.79, 44.66], [-4.47, 11.12, 44.62], [-1.23, 8.82, 44.62], [-0.42, 13.49, 44.59], [-0.42, 10.01, 42.72], [-4.48, 7.67, 42.68], [-1.21, 12.29, 42.67], [-3.61, 12.28, 42.63], [-0.34, 13.44, 40.77], [-1.21, 8.82, 40.72], [-4.48, 11.13, 40.73], [-3.69, 8.85, 40.68], [-3.69, 12.32, 38.82], [-1.21, 12.29, 38.78], [-4.48, 7.66, 38.77], [-0.34, 9.97, 38.73], [-3.61, 8.81, 36.87], [-4.48, 11.14, 36.82], [-1.21, 8.81, 36.83], [-0.42, 13.48, 36.78], [-0.42, 10.01, 34.92], [-4.48, 7.67, 34.88], [-1.21, 12.29, 34.87], [-3.61, 12.28, 34.83], [-0.34, 13.44, 32.97], [-1.21, 8.82, 32.92], [-4.48, 11.13, 32.93], [-3.69, 8.85, 32.88], [-3.69, 12.33, 31.03], [-1.19, 12.31, 30.95], [-4.49, 7.65, 30.98], [-0.34, 9.98, 30.97], [-3.63, 8.86, 29.1], [-4.53, 11.16, 29.08], [-1.22, 8.78, 29.12], [-0.37, 13.46, 28.92], [-0.55, 9.93, 27.2], [-4.41, 14.57, 27.25], [-1.41, 12.14, 27.18], [-3.68, 12.3, 27.14], [-0.39, 6.38, 48.83], [-1.37, 1.52, 48.09], [-4.83, 3.91, 48.03], [2.72, 11.09, 48.56], [-3.65, 5.38, 46.64], [-1.14, 5.39, 46.66], [2.05, 9.95, 46.59], [-0.35, 3.04, 46.51], [2.91, 11.1, 44.66], [-4.47, 4.18, 44.62], [-1.23, 1.88, 44.62], [-0.42, 6.55, 44.59], [-0.42, 3.07, 42.72], [2.06, 9.98, 42.68], [-1.21, 5.34, 42.67], [-3.61, 5.34, 42.63], [-0.34, 6.5, 40.77], [-1.21, 1.88, 40.72], [-4.48, 4.19, 40.73], [2.85, 11.17, 40.68], [-3.69, 5.38, 38.82], [-1.21, 5.35, 38.78], [2.06, 9.97, 38.77], [-0.34, 3.03, 38.73], [2.93, 11.13, 36.87], [-4.48, 4.2, 36.82], [-1.21, 1.87, 36.83], [-0.42, 6.54, 36.78], [-0.42, 3.07, 34.92], [2.06, 9.98, 34.88], [-1.21, 5.34, 34.87], [-3.61, 5.34, 34.83], [-0.34, 6.5, 32.97], [-1.21, 1.88, 32.92], [-4.48, 4.19, 32.93], [2.85, 11.17, 32.88], [-3.69, 5.38, 31.01], [-1.22, 5.34, 31.0], [2.05, 9.99, 30.95], [-0.34, 3.02, 30.97], [2.9, 11.16, 29.01], [-4.42, 4.3, 28.94], [-1.24, 1.85, 29.1], [-0.37, 6.54, 29.05], [-0.48, 3.07, 27.24], [-4.55, 7.59, 27.19], [-1.23, 5.32, 27.2], [-3.52, 5.41, 26.94], [-6.94, 17.95, 48.83], [-7.92, 13.09, 48.09], [1.71, 6.22, 48.03], [2.72, 4.15, 48.56], [2.9, 7.69, 46.64], [5.4, 7.71, 46.66], [2.05, 3.01, 46.59], [-6.9, 14.61, 46.51], [2.91, 4.16, 44.66], [2.07, 6.5, 44.62], [-7.77, 13.45, 44.62], [6.12, 8.86, 44.59], [-6.97, 14.64, 42.72], [2.06, 3.04, 42.68], [5.33, 7.66, 42.67], [2.93, 7.66, 42.63], [6.2, 8.81, 40.77], [-7.75, 13.45, 40.72], [2.06, 6.5, 40.73], [2.85, 4.22, 40.68], [2.85, 7.7, 38.82], [5.33, 7.67, 38.78], [2.06, 3.03, 38.77], [-6.89, 14.6, 38.73], [2.93, 4.19, 36.87], [2.06, 6.51, 36.82], [-7.75, 13.44, 36.83], [6.12, 8.85, 36.78], [-6.97, 14.64, 34.92], [2.06, 3.04, 34.88], [5.33, 7.66, 34.87], [2.93, 7.66, 34.83], [6.2, 8.81, 32.97], [-7.75, 13.45, 32.92], [2.06, 6.5, 32.93], [2.85, 4.22, 32.88], [2.88, 7.73, 31.06], [5.35, 7.67, 30.96], [2.07, 3.03, 30.97], [-6.89, 14.58, 30.95], [2.96, 4.22, 29.08], [2.09, 6.53, 29.12], [-7.71, 13.45, 29.02], [6.11, 8.85, 28.93], [-6.92, 14.67, 27.14], [1.91, 9.7, 27.19], [5.16, 7.56, 27.12], [2.88, 7.53, 27.12], [-6.94, 11.0, 48.83], [-7.92, 6.15, 48.09], [-11.38, 8.53, 48.03], [-3.82, 15.72, 48.56], [-10.19, 10.01, 46.64], [-7.69, 10.02, 46.66], [-4.49, 14.58, 46.59], [-6.9, 7.67, 46.51], [-3.63, 15.73, 44.66], [-11.01, 8.81, 44.62], [-7.77, 6.51, 44.62], [-6.96, 11.17, 44.59], [-6.97, 7.7, 42.72], [-4.48, 14.61, 42.68], [-7.76, 9.97, 42.67], [-10.16, 9.97, 42.63], [-6.88, 11.13, 40.77], [-7.75, 6.51, 40.72], [-11.03, 8.81, 40.73], [-3.69, 15.79, 40.68], [-10.24, 10.01, 38.82], [-7.75, 9.98, 38.78], [-4.48, 14.6, 38.77], [-6.89, 7.66, 38.73], [-3.61, 15.75, 36.87], [-11.03, 8.82, 36.82], [-7.75, 6.5, 36.83], [-6.97, 11.17, 36.78], [-6.97, 7.7, 34.92], [-4.48, 14.61, 34.88], [-7.76, 9.97, 34.87], [-10.16, 9.97, 34.83], [-6.88, 11.13, 32.97], [-7.75, 6.51, 32.92], [-11.03, 8.81, 32.93], [-3.69, 15.79, 32.88], [-10.22, 10.03, 31.04], [-7.74, 10.01, 30.93], [-4.49, 14.6, 30.99], [-6.88, 7.66, 30.98], [-3.59, 15.82, 29.15], [-11.05, 8.87, 29.08], [-7.74, 6.45, 29.12], [-6.99, 11.14, 28.83], [-7.02, 7.6, 27.22], [1.96, 2.89, 27.27], [-8.0, 9.72, 27.09], [-10.27, 9.89, 27.06]], "relaxed_positions_A": [[0.89, 4.56, 7.17], [-8.38, 9.53, 7.23], [-8.99, 11.76, 7.24], [-5.97, 15.66, 7.37], [1.66, 2.4, 7.46], [-8.14, 16.24, 7.43], [2.65, 7.5, 7.45], [-3.93, 11.38, 7.71], [-1.37, 4.48, 7.62], [-10.52, 9.3, 7.78], [1.82, 5.77, 8.95], [5.63, 8.33, 9.11], [-7.46, 10.19, 9.2], [-8.76, 14.92, 9.15], [-8.34, 12.53, 9.33], [-1.8, 7.83, 9.24], [-5.96, 12.87, 9.43], [2.26, 3.37, 9.48], [-0.55, 5.78, 9.43], [-5.06, 10.57, 9.55], [-0.79, 9.17, 11.03], [4.72, 7.08, 11.13], [2.24, 6.9, 11.09], [-0.53, 2.46, 11.25], [-1.62, 4.64, 11.33], [-8.19, 9.26, 11.33], [-5.99, 16.07, 11.38], [-8.78, 11.61, 11.54], [-11.26, 11.44, 11.54], [-5.75, 9.31, 11.62], [-1.45, 7.97, 13.08], [-5.99, 12.71, 13.15], [-8.77, 15.2, 13.17], [-0.55, 5.64, 13.24], [1.82, 6.05, 13.31], [-4.72, 10.68, 13.31], [2.23, 3.67, 13.38], [0.9, 8.36, 13.45], [-12.19, 10.16, 13.47], [-8.37, 12.86, 13.54], [4.17, 9.25, 15.02], [-5.09, 14.01, 15.09], [-2.49, 7.17, 15.1], [-9.03, 11.27, 15.23], [4.91, 6.94, 15.32], [1.64, 2.31, 15.32], [-0.78, 2.61, 15.41], [2.49, 6.72, 15.53], [1.82, 9.12, 15.54], [-7.44, 13.89, 15.62], [-4.72, 10.28, 17.09], [2.38, 3.73, 17.16], [-0.9, 5.52, 17.18], [-12.05, 10.21, 17.25], [-1.82, 7.83, 17.32], [-8.37, 12.46, 17.32], [0.55, 8.24, 17.39], [5.5, 7.94, 17.46], [-7.1, 10.42, 17.48], [1.45, 5.92, 17.55], [-7.33, 13.81, 19.02], [1.45, 2.45, 19.09], [-4.31, 11.53, 19.11], [2.72, 7.07, 19.23], [-8.18, 9.25, 19.32], [-1.64, 4.63, 19.32], [-9.26, 11.44, 19.41], [-2.23, 6.98, 19.53], [-7.99, 16.06, 19.55], [0.78, 4.7, 19.62], [-8.0, 12.6, 21.17], [0.52, 8.1, 21.16], [-12.05, 10.58, 21.18], [-7.11, 10.27, 21.3], [-4.74, 10.67, 21.3], [1.81, 6.05, 21.3], [5.5, 8.31, 21.35], [-5.61, 13.02, 21.45], [-8.92, 14.82, 21.45], [-1.84, 8.23, 21.53], [0.81, 4.61, 23.04], [-8.43, 9.39, 23.11], [-9.13, 11.68, 23.11], [-5.81, 15.96, 23.29], [1.59, 2.27, 23.4], [4.84, 6.96, 23.3], [2.45, 7.3, 23.33], [-4.02, 11.2, 23.52], [-1.53, 4.5, 23.54], [-10.76, 9.18, 23.6], [1.85, 5.66, 24.99], [5.63, 8.18, 25.68], [-7.56, 10.1, 25.59], [-9.01, 14.54, 24.53], [-8.46, 12.55, 25.34], [-1.94, 7.89, 25.29], [-6.32, 12.39, 24.54], [2.21, 3.43, 25.42], [-0.6, 5.87, 25.79], [-5.19, 10.53, 25.37], [-2.38, 13.82, 7.17], [1.44, 9.53, 7.23], [0.83, 11.76, 7.24], [-2.7, 6.4, 7.37], [-1.61, 11.65, 7.46], [-4.87, 6.99, 7.43], [-7.16, 7.5, 7.45], [-0.66, 2.12, 7.71], [-4.64, 13.73, 7.62], [-0.7, 9.3, 7.78], [-8.0, 5.77, 8.95], [-4.19, 8.33, 9.11], [2.36, 10.19, 9.2], [-5.49, 5.66, 9.15], [1.48, 12.53, 9.33], [-5.07, 17.08, 9.24], [-2.69, 3.61, 9.43], [-1.01, 12.62, 9.48], [-3.82, 15.03, 9.43], [-1.79, 1.32, 9.55], [-10.6, 9.17, 11.03], [-5.09, 7.08, 11.13], [-7.58, 6.9, 11.09], [-3.8, 11.71, 11.25], [-4.89, 13.89, 11.33], [1.63, 9.26, 11.33], [-2.72, 6.81, 11.38], [1.04, 11.61, 11.54], [-1.45, 11.44, 11.54], [4.07, 9.31, 11.62], [-11.27, 7.97, 13.08], [-2.72, 3.46, 13.15], [-5.5, 5.95, 13.17], [-3.82, 14.9, 13.24], [-7.99, 6.05, 13.31], [-1.45, 1.42, 13.31], [-1.04, 12.93, 13.38], [-8.92, 8.36, 13.45], [-2.38, 10.16, 13.47], [-5.09, 3.6, 13.54], [-5.65, 9.25, 15.02], [-1.82, 4.76, 15.09], [-5.76, 16.42, 15.1], [0.78, 11.27, 15.23], [-4.91, 6.94, 15.32], [-1.64, 11.57, 15.32], [-4.06, 11.86, 15.41], [-7.33, 6.72, 15.53], [-7.99, 9.12, 15.54], [-4.17, 4.64, 15.62], [-1.45, 1.02, 17.09], [-0.9, 12.98, 17.16], [-4.17, 14.77, 17.18], [-2.23, 10.21, 17.25], [-5.09, 17.09, 17.32], [1.45, 12.46, 17.32], [-9.27, 8.24, 17.39], [-4.31, 7.94, 17.46], [2.72, 10.42, 17.48], [-8.37, 5.92, 17.55], [-4.06, 4.56, 19.02], [-1.82, 11.7, 19.09], [-1.04, 2.27, 19.11], [-7.1, 7.07, 19.23], [1.64, 9.25, 19.32], [-4.91, 13.88, 19.32], [0.55, 11.44, 19.41], [-5.5, 16.24, 19.53], [-4.72, 6.81, 19.55], [-2.49, 13.95, 19.62], [1.81, 12.6, 21.15], [-9.26, 8.11, 21.2], [-2.22, 10.59, 21.21], [2.71, 10.28, 21.29], [-1.46, 1.4, 21.3], [-7.99, 6.04, 21.31], [-4.31, 8.3, 21.39], [-2.33, 3.76, 21.46], [-5.67, 5.55, 21.44], [-5.12, 17.5, 21.52], [-2.39, 13.86, 23.08], [1.39, 9.4, 23.13], [0.67, 11.72, 23.09], [-2.47, 6.69, 23.32], [-1.67, 11.54, 23.35], [-4.97, 6.92, 23.35], [-7.37, 7.31, 23.41], [-0.73, 1.7, 23.59], [-4.81, 13.74, 23.58], [-0.98, 9.21, 23.66], [-1.47, 14.94, 25.03], [-4.18, 8.38, 25.31], [2.23, 10.17, 25.3], [-5.81, 5.22, 24.53], [1.48, 12.51, 25.34], [-5.07, 17.1, 25.26], [-2.96, 3.13, 24.5], [-0.99, 12.59, 25.69], [-3.85, 15.23, 25.44], [4.51, 10.49, 25.39], [-0.4, 13.31, 48.88], [-1.38, 8.45, 48.14], [-4.84, 10.83, 48.08], [-3.83, 8.76, 48.62], [-3.65, 12.31, 46.7], [-1.15, 12.32, 46.71], [-4.5, 7.62, 46.64], [-0.36, 9.97, 46.56], [-3.64, 8.77, 44.71], [-4.48, 11.11, 44.67], [-1.23, 8.81, 44.67], [-0.43, 13.48, 44.64], [-0.43, 10.0, 42.78], [-4.49, 7.65, 42.73], [-1.22, 12.27, 42.73], [-3.62, 12.27, 42.68], [-0.35, 13.43, 40.82], [-1.22, 8.81, 40.78], [-4.49, 11.11, 40.78], [-3.7, 8.84, 40.73], [-3.7, 12.31, 38.88], [-1.22, 12.28, 38.83], [-4.49, 7.65, 38.83], [-0.35, 9.96, 38.78], [-3.62, 8.8, 36.92], [-4.49, 11.13, 36.88], [-1.22, 8.8, 36.88], [-0.43, 13.47, 36.83], [-0.43, 10.0, 34.98], [-4.49, 7.65, 34.93], [-1.22, 12.27, 34.93], [-3.62, 12.27, 34.88], [-0.35, 13.43, 33.02], [-1.22, 8.81, 32.98], [-4.49, 11.11, 32.98], [-3.7, 8.84, 32.93], [-3.69, 12.32, 31.1], [-1.19, 12.29, 31.0], [-4.5, 7.64, 31.03], [-0.35, 9.96, 31.02], [-3.64, 8.82, 29.14], [-4.55, 11.13, 29.16], [-1.24, 8.77, 29.18], [-0.39, 13.44, 28.95], [-0.57, 9.94, 27.26], [-4.42, 14.53, 27.27], [-1.44, 12.14, 27.22], [-3.7, 12.25, 27.21], [-0.4, 6.36, 48.88], [-1.38, 1.51, 48.14], [-4.84, 3.89, 48.08], [2.72, 11.08, 48.62], [-3.65, 5.37, 46.7], [-1.15, 5.38, 46.71], [2.05, 9.94, 46.64], [-0.36, 3.03, 46.56], [2.91, 11.09, 44.71], [-4.48, 4.17, 44.67], [-1.23, 1.87, 44.67], [-0.43, 6.53, 44.64], [-0.43, 3.06, 42.78], [2.06, 9.97, 42.73], [-1.22, 5.33, 42.73], [-3.62, 5.33, 42.68], [-0.35, 6.49, 40.82], [-1.22, 1.87, 40.78], [-4.49, 4.17, 40.78], [2.84, 11.15, 40.73], [-3.7, 5.37, 38.88], [-1.22, 5.34, 38.83], [2.05, 9.96, 38.83], [-0.35, 3.02, 38.78], [2.92, 11.11, 36.92], [-4.49, 4.18, 36.88], [-1.22, 1.86, 36.88], [-0.43, 6.53, 36.83], [-0.43, 3.06, 34.98], [2.06, 9.97, 34.93], [-1.22, 5.33, 34.93], [-3.62, 5.33, 34.88], [-0.35, 6.49, 33.02], [-1.22, 1.87, 32.98], [-4.49, 4.17, 32.98], [2.84, 11.15, 32.93], [-3.7, 5.38, 31.08], [-1.22, 5.33, 31.04], [2.05, 9.98, 31.0], [-0.34, 3.01, 31.01], [2.89, 11.14, 29.05], [-4.42, 4.29, 29.01], [-1.25, 1.85, 29.14], [-0.39, 6.54, 29.08], [-0.48, 3.07, 27.29], [-4.57, 7.56, 27.21], [-1.24, 5.31, 27.24], [-3.53, 5.38, 27.0], [-6.94, 17.93, 48.88], [-7.92, 13.08, 48.14], [1.71, 6.21, 48.08], [2.72, 4.14, 48.62], [2.89, 7.68, 46.7], [5.39, 7.7, 46.71], [2.05, 3.0, 46.64], [-6.9, 14.6, 46.56], [2.91, 4.15, 44.71], [2.07, 6.48, 44.67], [-7.78, 13.43, 44.67], [6.12, 8.85, 44.64], [-6.97, 14.63, 42.78], [2.06, 3.03, 42.73], [5.33, 7.65, 42.73], [2.92, 7.64, 42.68], [6.2, 8.8, 40.82], [-7.76, 13.44, 40.78], [2.06, 6.49, 40.78], [2.84, 4.21, 40.73], [2.84, 7.68, 38.88], [5.33, 7.65, 38.83], [2.05, 3.02, 38.83], [-6.89, 14.59, 38.78], [2.92, 4.17, 36.92], [2.05, 6.5, 36.88], [-7.76, 13.43, 36.88], [6.12, 8.84, 36.83], [-6.97, 14.63, 34.98], [2.06, 3.03, 34.93], [5.33, 7.65, 34.93], [2.92, 7.64, 34.88], [6.2, 8.8, 33.02], [-7.76, 13.44, 32.98], [2.06, 6.49, 32.98], [2.84, 4.21, 32.93], [2.87, 7.72, 31.12], [5.35, 7.65, 31.01], [2.07, 3.01, 31.02], [-6.88, 14.57, 31.0], [2.95, 4.19, 29.12], [2.08, 6.51, 29.19], [-7.71, 13.44, 29.08], [6.09, 8.85, 28.98], [-6.94, 14.67, 27.2], [1.88, 9.67, 27.22], [5.14, 7.57, 27.17], [2.87, 7.5, 27.17], [-6.94, 10.99, 48.88], [-7.92, 6.14, 48.14], [-11.38, 8.52, 48.08], [-3.83, 15.7, 48.62], [-10.2, 9.99, 46.7], [-7.7, 10.01, 46.71], [-4.5, 14.57, 46.64], [-6.9, 7.66, 46.56], [-3.64, 15.72, 44.71], [-11.02, 8.8, 44.67], [-7.78, 6.49, 44.67], [-6.97, 11.16, 44.64], [-6.97, 7.68, 42.78], [-4.49, 14.59, 42.73], [-7.76, 9.96, 42.73], [-10.17, 9.96, 42.68], [-6.89, 11.11, 40.82], [-7.76, 6.5, 40.78], [-11.03, 8.8, 40.78], [-3.7, 15.78, 40.73], [-10.24, 10.0, 38.88], [-7.76, 9.97, 38.83], [-4.49, 14.59, 38.83], [-6.89, 7.64, 38.78], [-3.62, 15.74, 36.92], [-11.03, 8.81, 36.88], [-7.76, 6.49, 36.88], [-6.97, 11.15, 36.83], [-6.97, 7.68, 34.98], [-4.49, 14.59, 34.93], [-7.76, 9.96, 34.93], [-10.17, 9.96, 34.88], [-6.89, 11.11, 33.02], [-7.76, 6.5, 32.98], [-11.03, 8.8, 32.98], [-3.7, 15.78, 32.93], [-10.23, 10.01, 31.1], [-7.74, 9.99, 30.97], [-4.49, 14.58, 31.04], [-6.88, 7.64, 31.02], [-3.6, 15.78, 29.18], [-11.07, 8.84, 29.16], [-7.75, 6.44, 29.17], [-7.01, 11.13, 28.87], [-7.04, 7.6, 27.28], [1.95, 2.87, 27.3], [-8.03, 9.71, 27.13], [-10.29, 9.86, 27.12]], "largest_force_eV_per_A": 0.069}, "run_times": ["structure search with the learned potential PET-MAD and D3 (392 atoms): 1,906 s on 16 vCPUs (AMD EPYC).", "r²SCAN+rVV10 potentials and edges of a bulk crystal in our DFT code, 2 runs (8 to 40 atoms): 8 to 14 s each on 16 vCPUs (AMD EPYC).", "HSE06 band edges of a bulk crystal in our DFT code (40 atoms): 18 s on 60 vCPUs (AMD EPYC).", "HSE06 band edges of a bulk crystal in our DFT code (8 atoms): 18 s on 16 vCPUs (Intel Xeon).", "r²SCAN+rVV10 relaxation of a slab in our DFT code, 3 runs (392 atoms): 1,789 to 4,040 s each on 60 vCPUs (AMD EPYC, Intel Xeon).", "r²SCAN+rVV10 single point of a slab in our DFT code, 2 runs (392 atoms): 597 to 609 s each on 60 vCPUs (AMD EPYC).", "r²SCAN+rVV10 relaxation of a slab in our DFT code, 3 runs (192 to 200 atoms): 368 to 501 s each on 16 vCPUs (AMD EPYC).", "r²SCAN+rVV10 single point of a slab in our DFT code, 3 runs (192 to 200 atoms): 235 to 281 s each on 16 vCPUs (AMD EPYC)."]}